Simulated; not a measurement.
{"formula": "K7Ag3O8", "space_group": "P1", "property": "effective masses", "method": {"name": "r²SCAN without spin–orbit coupling or phonons, as the bare bands' conductivity masses, averaged over each edge's carriers at 300 K", "program": "The DFT code and BoltzTraP2 26.3.1"}, "notes": ["A carrier's mass is the harmonic mean over directions.", "The distance to the next band is the least at one k-point, among the states within 0.1 eV of the edge.", "A density-of-states mass gives the effective density of states at 300 K, and can lie under the conductivity mass where a band isn't parabolic.", "Values are capped at 50 mₑ. A heavier mass is only rough, and the interpolation's noise can make it far too light.", "Coordinates of k are in the reciprocal axes of the conventional cell.", "The remaining notes are on the crystal's structure and ground state.", "In our tests on oxides and fluorides of Cu or Ag that is beyond divalent, the gap in r²SCAN was typically 45 to 65% narrower than HSE06's, which may itself be too wide."], "caution": "Some of these results are doubtful; see the notes after them.", "structure": {"cell": {"a": 6.261, "b": 6.854, "c": 8.751, "alpha": 70.8, "beta": 73, "gamma": 88.18}, "sites": [["K", "1a", 0, 0, 0], ["K", "1a", 0.0158, 0.0366, 0.5741], ["K", "1a", 0.2075, 0.3104, 0.1587], ["K", "1a", 0.5269, 0.7653, 0.6764], ["K", "1a", 0.5481, 0.7897, 0.2323], ["K", "1a", 0.64, 0.2423, 0.3322], ["K", "1a", 0.8849, 0.5588, 0.9108], ["Ag", "1a", 0.0243, 0.6548, 0.3789], ["Ag", "1a", 0.2724, 0.4043, 0.6209], ["Ag", "1a", 0.5257, 0.1551, 0.8581], ["O", "1a", 0.1551, 0.6864, 0.5642], ["O", "1a", 0.2352, 0.4137, 0.4005], ["O", "1a", 0.3082, 0.3916, 0.8427], ["O", "1a", 0.3926, 0.1235, 0.6744], ["O", "1a", 0.6216, 0.2058, 0.0392], ["O", "1a", 0.7006, 0.9093, 0.8696], ["O", "1a", 0.8626, 0.911, 0.358], ["O", "1a", 0.9196, 0.5921, 0.2059]], "relaxed_in": "r²SCAN", "starting_structure": "a guess, made by putting other elements into another crystal's structure, and relaxing or resizing it with learned potentials"}, "values": {"electron_mass_mₑ": 13, "electron_masses_by_direction_mₑ": {"along c": 4.8, "at 19° from the normal to the ac plane": 48, "at 15° from the normal to the bc plane": "over 50"}, "electron_density_of_states_mass_mₑ": 12, "effective_density_of_conduction_states_at_300_K_per_cm3": 1.1e+21, "conduction_bottom_at": "Γ", "distance_to_the_next_conduction_band_eV": 0.07, "hole_mass_mₑ": 19, "hole_masses_by_direction_mₑ": {"at 6° from [1−10]": 8.4, "at 16° from c": 35, "at 15° from [11−1]": "over 50"}, "hole_density_of_states_mass_mₑ": 15, "effective_density_of_valence_states_at_300_K_per_cm3": 1.4e+21, "valence_top_at": "zone-boundary point k = (0.5, 0.5, 0.5)", "distance_to_the_next_valence_band_eV": 0.03}, "ground_state": {"method": "r²SCAN", "program": "dft", "energy_above_hull_meV_per_atom": 0, "magnetic_order": "none"}, "notes_on_the_results": {"notes": ["Electrons, whose edge lies at Γ: 4.78 mₑ along c, 47.9 at 19° from the normal to the ac plane and 230 at 15° from the normal to the bc plane, with a harmonic mean of 12.8. Their density-of-states mass, with all bands and valleys, is 12.2 mₑ. At the edge's own wavevector, the next band lies 0.23 eV higher. Among the states within 0.1 eV of the edge, that vertical distance falls to about 0.07 eV.", "Holes, whose edge lies at the zone-boundary point k = (0.5, 0.5, 0.5): 8.44 mₑ at 6° from [1−10], 35.2 at 16° from c and 120 at 15° from [11−1], with a harmonic mean of 19.3. Their density-of-states mass, with all bands and valleys, is 14.7 mₑ. At the edge's own wavevector, the next band lies 0.18 eV lower. Among the states within 0.1 eV of the edge, that vertical distance falls to about 0.03 eV.", "The gap of these bands, 1.47 eV, is well under HSE06's with spin–orbit coupling, 2.71, so their edges may be other states than the real ones, or have other shapes.", "The remaining notes are on the crystal's structure and ground state.", "The crystal's relaxation moved far from the starting structure."], "on_the_method": {"known_error": "We have no test on bands as narrow as its electrons' and holes', whose masses depend strongly on the functional, and whose real carriers often hop as small polarons."}}, "run_times": {"this_property": ["r²SCAN single point with band energies, 4 runs (18 atoms, 36 k-points): from 27 s (bands at 91 k-points) to 1.9 min (bands at 320 k-points) on 16 vCPUs (Intel Xeon), summing to 4.5 min.", "r²SCAN single point with band energies (18 atoms, 36 k-points, bands at 7 k-points): 50 s on 4 vCPUs (Intel Xeon).", "BoltzTraP2, band interpolation and Boltzmann transport (18 atoms, 10 bands, 365 irreducible k-points): 11 s on 4 vCPUs (AMD EPYC).", "Together these used 75 vCPU-minutes."]}}